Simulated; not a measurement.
{"series": "Ordered monolayers: R–SH → RS* + ½ H₂; bare Nb(110); 5.21 molecules per nm²", "what_changes": "the tail", "about": "These values are gathered from the members' own records, and the series may have further members that aren't given here. A pair of members is compared in the methods that have both. The methods disagree on it if two put it in opposite orders, each by more than any stated margin, and it's otherwise too close to tell if one is within that margin. Signs are counted likewise. A percentage is null where the mean size is within the margin. Agreement between methods doesn't show that they're right.", "quantities": [{"quantity": "the energy of the equation, per molecule, in eV", "methods_and_checks": ["Plane-wave PAW DFT in VASP 6.6.1, at 0 K with no vibrations. rev-vdW-DF2 relaxed the structures, and r²SCAN+rVV10, optB88-vdW and BEEF-vdW are single points on those. These calculations missed our marks against measured monolayers, as their changes of work function are off by 69 to 87%, mostly too negative, and their energies are unchecked. A second, harder search of 55 random layers found a packing over 0.1 eV lower for 3 of them, by up to 0.3 eV (16%). It moved their changes of work function, which depend strongly on the packing, by about 0.14 eV (12%) on average, and by up to 1.6 eV."], "members": [{"member": "R = butyl", "rev-vdW-DF2": -2.82, "r²SCAN+rVV10": -3.04, "optB88-vdW": -2.89, "BEEF-vdW": -2.39}, {"member": "R = phenyl", "rev-vdW-DF2": -2.84, "r²SCAN+rVV10": -3.1, "optB88-vdW": -2.91, "BEEF-vdW": -2.32}, {"member": "R = octyl", "rev-vdW-DF2": -3.14, "r²SCAN+rVV10": -3.38, "optB88-vdW": -3.35, "BEEF-vdW": -2.62}, {"member": "R = dodecyl", "rev-vdW-DF2": -3.48, "r²SCAN+rVV10": -3.71, "optB88-vdW": -3.84, "BEEF-vdW": -2.98}, {"member": "R = octadecyl", "rev-vdW-DF2": -4.02, "r²SCAN+rVV10": -4.25, "optB88-vdW": -4.6, "BEEF-vdW": -3.4}], "agreement": {"margin": 0.1, "all methods": {"on_each_member's_sign": {"agree": 5, "disagree": 0}, "on_each_pair's_order": {"agree": 9, "disagree": 0, "too_close_to_tell": 1}}, "r²SCAN+rVV10 against rev-vdW-DF2": {"on_each_member's_sign": {"agree": 5, "disagree": 0}, "on_each_pair's_order": {"agree": 9, "disagree": 0, "too_close_to_tell": 1}, "mean_difference": -0.236, "mean_absolute_difference_as_percent_of_the_mean_size": 7.2, "mean_absolute_difference_in_changes_between_members_as_percent_of_their_mean_size": 3.0}, "optB88-vdW against rev-vdW-DF2": {"on_each_member's_sign": {"agree": 5, "disagree": 0}, "on_each_pair's_order": {"agree": 9, "disagree": 0, "too_close_to_tell": 1}, "mean_difference": -0.258, "mean_absolute_difference_as_percent_of_the_mean_size": 7.9, "mean_absolute_difference_in_changes_between_members_as_percent_of_their_mean_size": 43.1}, "BEEF-vdW against rev-vdW-DF2": {"on_each_member's_sign": {"agree": 5, "disagree": 0}, "on_each_pair's_order": {"agree": 9, "disagree": 0, "too_close_to_tell": 1}, "mean_difference": 0.518, "mean_absolute_difference_as_percent_of_the_mean_size": 15.9, "mean_absolute_difference_in_changes_between_members_as_percent_of_their_mean_size": 13.2}}}, {"quantity": "the change of work function, in eV", "methods_and_checks": ["Plane-wave PAW DFT in VASP 6.6.1, at 0 K with no vibrations. rev-vdW-DF2 relaxed the structures, and r²SCAN+rVV10, optB88-vdW and BEEF-vdW are single points on those. These calculations missed our marks against measured monolayers, as their changes of work function are off by 69 to 87%, mostly too negative, and their energies are unchecked. A second, harder search of 55 random layers found a packing over 0.1 eV lower for 3 of them, by up to 0.3 eV (16%). It moved their changes of work function, which depend strongly on the packing, by about 0.14 eV (12%) on average, and by up to 1.6 eV."], "members": [{"member": "R = butyl", "rev-vdW-DF2": -2.31, "r²SCAN+rVV10": -2.48, "optB88-vdW": -2.28, "BEEF-vdW": -2.2}, {"member": "R = phenyl", "rev-vdW-DF2": -1.93, "r²SCAN+rVV10": -2.1, "optB88-vdW": -1.89, "BEEF-vdW": -1.82}, {"member": "R = octyl", "rev-vdW-DF2": -2.33, "r²SCAN+rVV10": -2.5, "optB88-vdW": -2.29, "BEEF-vdW": -2.22}, {"member": "R = dodecyl", "rev-vdW-DF2": -2.29, "r²SCAN+rVV10": -2.46, "optB88-vdW": -2.25, "BEEF-vdW": -2.17}, {"member": "R = octadecyl", "rev-vdW-DF2": -2.26, "r²SCAN+rVV10": -2.44, "optB88-vdW": -2.22, "BEEF-vdW": -2.14}], "agreement": {"margin": 0.3, "all methods": {"on_each_member's_sign": {"agree": 5, "disagree": 0}, "on_each_pair's_order": {"agree": 4, "disagree": 0, "too_close_to_tell": 6}}, "r²SCAN+rVV10 against rev-vdW-DF2": {"on_each_member's_sign": {"agree": 5, "disagree": 0}, "on_each_pair's_order": {"agree": 4, "disagree": 0, "too_close_to_tell": 6}, "mean_difference": -0.172, "mean_absolute_difference_as_percent_of_the_mean_size": 7.7, "mean_absolute_difference_in_changes_between_members_as_percent_of_their_mean_size": null}, "optB88-vdW against rev-vdW-DF2": {"on_each_member's_sign": {"agree": 5, "disagree": 0}, "on_each_pair's_order": {"agree": 4, "disagree": 0, "too_close_to_tell": 6}, "mean_difference": 0.038, "mean_absolute_difference_as_percent_of_the_mean_size": 1.7, "mean_absolute_difference_in_changes_between_members_as_percent_of_their_mean_size": null}, "BEEF-vdW against rev-vdW-DF2": {"on_each_member's_sign": {"agree": 5, "disagree": 0}, "on_each_pair's_order": {"agree": 4, "disagree": 0, "too_close_to_tell": 6}, "mean_difference": 0.114, "mean_absolute_difference_as_percent_of_the_mean_size": 5.1, "mean_absolute_difference_in_changes_between_members_as_percent_of_their_mean_size": null}}}]}